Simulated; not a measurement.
{"formula": "BaCm2O4", "space_group": "Pnma", "property": "Bader charges", "method": {"name": "r²SCAN, with Bader's analysis of the density", "program": "our DFT code", "known_error": "In our tests on over 100 crystals, our DFT code's and VASP's mean charges of an element differed by 0.01 e in the median, and by about 0.3 e at most, in perchlorates, where our DFT code's match a calculation with all the electrons."}, "notes": ["A Bader charge is not an oxidation state: in a salt it's usually smaller, and in an alloy it also counts how the atoms share the space.", "Our own script averages the atoms' charges, and gives any maximum of the density on a bond between two like atoms of a non-metal or metalloid to those atoms.", "The values leave out spin–orbit coupling.", "The remaining notes are on the crystal's structure and ground state.", "Nearly all the compounds of Cm from which the hull is built are copies of like elements' compounds, so a missing competing phase is likelier than usual.", "The gap in r²SCAN is typically 20 to 30% too narrow, by our tests.", "With spin–orbit coupling a gap in r²SCAN is usually too narrow, so it needn't be nearer the real one than the gap without.", "r²SCAN can choose the wrong magnetic order, or give one to a crystal that really has none."], "caution": "The crystal's structure or ground state is in some doubt; see the notes after the results.", "values": {"mean_charges_e": {"Ba": 1.51, "Cm": 2.04, "O": -1.4}, "mean_basin_volumes_Å3": {"Ba": 23.0, "Cm": 17.6, "O": 14.9}}, "structure": {"cell": {"a": 10.595, "b": 3.578, "c": 12.412}, "sites": [["Ba", "4c", 0.2491, 0.25, 0.1472], ["Cm", "4c", 0.0803, 0.25, 0.389], ["Cm", "4c", 0.0759, 0.25, 0.8877], ["O", "4c", 0.0702, 0.25, 0.5767], ["O", "4c", 0.2875, 0.25, 0.8304], ["O", "4c", 0.3781, 0.25, 0.5189], ["O", "4c", 0.4847, 0.25, 0.2819]], "relaxed_in": "r²SCAN", "starting_structure": "a guess, made by putting other elements into another crystal's structure, with its cell estimated from like compounds, by learned potentials and a fit to DFT's volumes"}, "ground_state": {"method": "r²SCAN", "program": "our DFT code", "energy_above_hull_meV_per_atom": 0, "magnetic_order": "antiferromagnetic"}, "notes_on_the_results": {"notes": ["The remaining notes are on the crystal's structure and ground state.", "The ground state's band edges weren't searched for again with spin–orbit coupling, so its gap with that may be too wide."]}, "run_times": {"this_property": ["Our DFT code, r²SCAN single point with Bader charges (28 atoms, 108 k-points, spin-polarised): 2.2 min on 16 vCPUs (Intel Xeon)."]}}